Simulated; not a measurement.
{"formula": "BeSnN2", "space_group": "Pna2_1", "property": "Bader charges", "method": {"name": "r²SCAN, with Bader's analysis of the density", "program": "our DFT code", "known_error": "In our tests on over 100 crystals, our DFT code's and VASP's mean charges of an element differed by 0.01 e in the median, and by about 0.3 e at most, in perchlorates, where our DFT code's match a calculation with all the electrons."}, "notes": ["A Bader charge is not an oxidation state: in a salt it's usually smaller, and in an alloy it also counts how the atoms share the space.", "Our own script averages the atoms' charges, and gives any maximum of the density on a bond between two like atoms of a non-metal or metalloid to those atoms.", "The values leave out spin–orbit coupling.", "The remaining notes are on the crystal's structure and ground state.", "The gap in r²SCAN is typically 20 to 30% too narrow, by our tests."], "values": {"mean_charges_e": {"Be": 1.73, "Sn": 1.99, "N": -1.86}, "mean_basin_volumes_Å3": {"Be": 1.6, "Sn": 13.0, "N": 14.6}}, "structure": {"cell": {"a": 5.502, "b": 6.236, "c": 5.101}, "sites": [["Be", "4a", 0.0747, 0.1244, 0], ["Sn", "4a", 0.1036, 0.6223, 0.0032], ["N", "4a", 0.0527, 0.1014, 0.6532], ["N", "4a", 0.1032, 0.6472, 0.5959]], "relaxed_in": "r²SCAN", "starting_structure": "a guess, made by putting other elements into another crystal's structure, and relaxing or resizing it with learned potentials"}, "ground_state": {"method": "r²SCAN", "program": "our DFT code", "energy_above_hull_meV_per_atom": 57, "magnetic_order": "none"}, "run_times": {"this_property": ["Our DFT code, r²SCAN single point with Bader charges (16 atoms, 240 k-points): 25 s on 4 vCPUs (AMD EPYC)."]}}